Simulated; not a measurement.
{"material": "I4/mcm V₅Si₃(100) on P4₂/mnm MgF₂(100)", "family": "metals on semiconductors and insulators", "design": {"substrate": "MgF2", "film": "V5Si3", "fit": 1}, "method": "One abrupt interface between two stoichiometric slabs in vacuum, at 0 K, with the film strained to the substrate. Indices are on the axes of each space group's standard setting. Each crystal was relaxed beforehand in r²SCAN+rVV10 in VASP. The learned potential PET-MAD ranked its faces and endings, and with D3 chose the arrangement, and but for magnetic metals and some other magnets set the film's thinning and inner displacements and each slab's far face, which DFT holds as they are. r²SCAN+rVV10 in our DFT code (PAW, 480 eV, dipole correction) relaxed up to 6 Å on each side of the interface, and the same atoms of each slab alone, for up to three pairs of endings. The values are those of the pair with the highest work of separation less the cost of its two cuts, which is the potential's less what the bare slabs gain in DFT. Band edges are those of the unstrained bulk crystals in HSE06, plus any spin–orbit shift from r²SCAN in VASP, lined up by the atoms' potentials in each slab's middle, and followed to the interface along any field there.", "check_against_measurements": {"summary": "The barriers were compared with published measurements on 249 pairs, whatever face was measured and with a pair's two barriers related by its measured gap, and were 0.45 eV off for electrons and 0.53 for holes (root mean square), with the largest misses on wide gaps. Their differences between two substrates under one metal beat predicting none, though for electrons only narrowly without the gaps of over 5 eV, but those between two metals on one substrate didn't: they were 0.44 eV off against 0.38, though 70% of those measured at 0.2 eV or more had the right sign. The works were compared with those of 62 pairs, mostly from liquid drops on ceramics or glass and then raised by 28% (the median by which the solid metals' calculated surface energies exceed their liquids' measured surface tensions), and were 0.76 J/m² too high on average, most of all on nitrides, SiC and diamond, and their differences were worse than predicting none (1.04 against 0.54 J/m²). The dipole is unchecked. Where two metals' barriers were calculated to differ by 0.65 eV or more, the measured difference was typically a third of that, so a ranking of metals is the calculation's, and may not hold in real contacts. The 25 electron barriers that were calculated at 0.6 eV or less, with 1.5 eV or more for holes, were 0.5 eV too low on average. About a fifth of the library was added after this comparison: most of its magnets, ordered alloys and semimetals, every crystal of over 24 atoms, and those with Pr, Nd or a noble gas. Eleven electron barriers with those metals, seven of them Cr's, were then 0.77 eV off, or 0.43 without Cr on BN, which was 2.2 eV too low. Three more were stopped unfinished.", "properties": {"electron barrier": {"bar": "missed, with an error in a change of substrate of 0.63 eV, against a bar of 0.40 and 1.31 for predicting no change", "least_change_taken_as_resolved": "0.65 eV"}, "hole barrier": {"bar": "missed, with an error in a change of substrate of 0.80 eV, against a bar of 0.40 and 1.71 for predicting no change", "least_change_taken_as_resolved": "0.8 eV"}}, "failed": {"a barrier's change between two metals on one substrate": "an error of 0.44 eV, against a bar of 0.40 and 0.38 for predicting no change", "work of separation": "an error in a change of 1.04 J/m², against a bar of 0.45 and 0.54 for predicting no change"}}, "known_limit": "Against measurements of liquid metals on crystals with a gap, this method's works of separation did worse than predicting no change. They are those of ideal, clean faces, and can be many times the measured ones, above all on diamond, SiC and nitrides.", "warnings": ["Nothing tests how far the two crystals would react in time, or whether this interface could be grown. Other faces, endings or oxygen contents can give very different values."], "substrate": {"formula": "MgF2", "space_group": "P4_2/mnm", "lattice_lengths_A": [4.586, 4.586, 3.027], "face": "(100)", "cells_in_the_ending": 1, "outer_planes_before_relaxing": "F, Mg at 0.9 Å, F at 1.8 Å, F at 2.3 Å", "on_the_relaxed_bare_face": "each element's outermost atom lies at a depth of 0.0 Å for F and 1.0 Å for Mg", "hse06_gap_eV": 9.63, "r2scan_rvv10_gap_without_spin_orbit_coupling_eV": 8.14, "spin_orbit_coupling_included": false, "bare_ionisation_energy_eV": 11.62, "bare_electron_affinity_eV": 1.99}, "film": {"formula": "V5Si3", "space_group": "I4/mcm", "lattice_lengths_A": [9.34, 9.34, 4.69], "face": "(100)", "cells_in_the_ending": 1, "outer_planes_before_relaxing": "V₂, V₂ at 0.5 Å, Si₂ at 1.0 Å, V₂ at 1.9 Å", "on_the_relaxed_bare_face": "each element's outermost atom lies at a depth of 0.0 Å for V and 0.7 Å for Si", "note": "The lattice lengths are the unstrained crystal's, and the bare levels the strained film's.", "bare_work_function_eV": 3.82}, "fit": "1 cell of V₅Si₃(100) on 3 of MgF₂(100), with [001] along [010], in 41.6 Å² and 120 atoms; the film is strained by −2.2% and −2.8% in the plane and +1.4% along its normal", "values": {"electron_barrier_eV": 2.33, "hole_barrier_eV": 7.3, "work_of_separation_J_per_m2": 0.97, "shortest_distance_across_A": 2.06, "interface_dipole_eV": -0.5}, "standard_errors": {}, "definitions": {"electron_barrier_eV": "The substrate's conduction edge less the Fermi level.", "hole_barrier_eV": "The Fermi level less the substrate's valence edge.", "work_of_separation_J_per_m2": "The energy to part the interface into two relaxed slabs, with the film still strained.", "shortest_distance_across_A": "The shortest distance between an atom of the substrate and one of the film.", "interface_dipole_eV": "How far joining raises the film's levels against the substrate's, from where a common vacuum level puts them."}, "search": ["the learned potential PET-MAD, with D3's dispersion, relaxed 30 placings of 3 pairs of endings, and has a work of separation of 1.17 J/m² for this one", "MgF₂ ends, before relaxing and in one cell of its face, in F, Mg at 0.9 Å, F at 1.8 Å, F at 2.3 Å", "V₅Si₃ ends, before relaxing and in one cell of its face, in V₂, V₂ at 0.5 Å, Si₂ at 1.0 Å, V₂ at 1.9 Å"], "other_endings": ["in the same DFT with V₅Si₃ ending in V₂, Si₂ at 1.0 Å, V₂ at 1.9 Å, V₂Si₂ at 2.6 Å, which ranks 0.21 J/m² behind: electron barrier 1.53 eV, hole barrier 8.10 eV, dipole +0.08 eV and work of separation 0.62 J/m², with a bare work function of 3.60 eV for V₅Si₃ and V–F nearest across (its joined cell's furthest atom, of F, moved 0.72 Å)", "in the same DFT with V₅Si₃ ending in Si₂, V₂ at 0.9 Å, V₂Si₂ at 1.6 Å, V₂ at 2.2 Å, which ranks 0.69 J/m² behind: electron barrier 2.75 eV, hole barrier 6.88 eV, dipole +0.24 eV and work of separation 0.30 J/m², with a bare work function of 4.97 eV for V₅Si₃ and V–F nearest across (its joined cell's furthest atom, of F, moved 1.06 Å)"], "bonding": "shortest distance across 2.06 Å (V–F, the film's atom first); contacts within 1.17 times their covalent radii and 0.7 Å of both atoms' shortest: V–F 9.6 per nm² at 2.06–2.19 Å", "structure": {"cell_A": [[0.0, 4.586, 0.0], [-9.08, 0.0, 0.0], [0.0, 0.0, 46.08]], "symbols": "F Mg F F Mg F F Mg F F Mg F F Mg F F Mg F F Mg F F Mg F F Mg F F Mg F F Mg F F Mg F F Mg F F Mg F F Mg F F Mg F F Mg F F Mg F F Mg F F Mg F F Mg F F Mg F F Mg F F Mg F Si Si V V V V Si Si V V Si Si V V V V Si Si V V V V Si Si V V Si Si V V V V Si Si V V V V Si Si V V Si Si V V V V", "substrate_atoms": 72, "positions_from_the_learned_potential_A": [[-6.05, 1.64, 6.59], [-4.54, 2.24, 7.57], [-6.05, 3.31, 8.42], [-4.54, 0.95, 9.03], [-6.05, 0.0, 9.91], [-4.54, 3.66, 10.8], [-6.05, 1.37, 11.32], [-4.54, 2.29, 12.22], [-6.05, 3.2, 13.13], [-4.54, 0.9, 13.61], [-6.05, 0.0, 14.52], [-4.54, 3.68, 15.42], [-6.05, 1.39, 15.9], [-4.54, 2.29, 16.81], [-6.05, 3.2, 17.71], [-4.54, 0.9, 18.2], [-6.05, 0.0, 19.1], [-4.52, 3.68, 20.01], [-6.05, 1.32, 20.57], [-4.5, 2.32, 21.37], [-6.04, 3.24, 22.17], [-4.51, 1.05, 22.85], [-6.1, 0.03, 23.47], [-4.66, 3.91, 24.51], [-3.03, 1.64, 6.59], [-1.51, 2.24, 7.57], [-3.03, 3.31, 8.42], [-1.51, 0.95, 9.03], [-3.03, 0.0, 9.91], [-1.51, 3.66, 10.8], [-3.03, 1.37, 11.32], [-1.51, 2.29, 12.22], [-3.03, 3.2, 13.13], [-1.51, 0.9, 13.61], [-3.03, 0.0, 14.52], [-1.51, 3.68, 15.42], [-3.03, 1.39, 15.9], [-1.51, 2.29, 16.81], [-3.03, 3.2, 17.71], [-1.51, 0.9, 18.2], [-3.03, 0.0, 19.1], [-1.52, 3.67, 20.05], [-3.01, 1.36, 20.57], [-1.52, 2.29, 21.45], [-3.0, 3.24, 22.42], [-1.45, 0.9, 22.99], [-3.02, 0.1, 23.83], [-1.58, 3.58, 24.89], [-0.0, 1.64, 6.59], [-7.57, 2.24, 7.57], [-0.0, 3.31, 8.42], [-7.57, 0.95, 9.03], [-0.0, 0.0, 9.91], [-7.57, 3.66, 10.8], [-9.08, 1.37, 11.32], [-7.57, 2.29, 12.22], [0.0, 3.2, 13.13], [-7.57, 0.9, 13.61], [0.0, 0.0, 14.52], [-7.57, 3.68, 15.42], [0.0, 1.39, 15.9], [-7.57, 2.29, 16.81], [0.0, 3.2, 17.71], [-7.57, 0.9, 18.2], [0.0, 0.0, 19.1], [-7.58, 3.67, 20.02], [-0.02, 1.35, 20.55], [-7.6, 2.28, 21.38], [-0.03, 3.2, 22.36], [-7.67, 0.93, 22.89], [-9.03, 4.44, 23.87], [-7.41, 3.25, 24.32], [-7.88, 2.41, 39.49], [-4.52, 0.12, 39.49], [-3.81, 2.41, 38.74], [-8.58, 0.12, 38.74], [-6.2, 1.26, 38.03], [-6.19, 3.56, 38.03], [-1.66, 1.26, 38.2], [-1.65, 3.56, 38.2], [-8.76, 2.41, 37.2], [-3.63, 0.11, 37.21], [-4.69, 2.41, 36.44], [-7.69, 0.12, 36.44], [-2.31, 2.41, 35.98], [-1.0, 0.12, 35.98], [-5.5, 0.12, 35.4], [-6.89, 2.41, 35.4], [-3.14, 0.12, 34.85], [-0.16, 2.41, 34.85], [-8.25, 0.12, 34.01], [-4.14, 2.41, 34.01], [-1.66, 3.56, 33.3], [-1.66, 1.26, 33.3], [-6.19, 3.56, 33.3], [-6.19, 1.26, 33.3], [-4.14, 0.12, 32.59], [-8.25, 2.41, 32.59], [-0.15, 0.11, 31.72], [-3.16, 2.41, 31.72], [-6.88, 0.12, 31.2], [-5.52, 2.41, 31.2], [-0.97, 2.42, 30.72], [-2.34, 0.1, 30.71], [-7.71, 2.41, 30.13], [-4.69, 0.12, 30.14], [-3.71, 2.41, 29.33], [-8.65, 0.11, 29.28], [-6.21, 1.26, 28.58], [-6.21, 3.56, 28.56], [-1.64, 1.27, 28.66], [-1.64, 3.55, 28.59], [-8.68, 2.39, 27.77], [-3.69, 0.13, 27.83], [-4.64, 2.39, 27.03], [-7.73, 0.14, 26.91], [-2.25, 2.34, 26.56], [-1.05, 0.18, 26.61], [-5.35, 0.15, 26.24], [-6.92, 2.37, 26.09]], "relaxed_positions_A": [[-6.05, 1.64, 6.59], [-4.54, 2.24, 7.57], [-6.05, 3.31, 8.42], [-4.54, 0.95, 9.03], [-6.05, 0.0, 9.91], [-4.54, 3.66, 10.8], [-6.05, 1.37, 11.32], [-4.54, 2.29, 12.22], [-6.05, 3.2, 13.13], [-4.54, 0.9, 13.61], [-6.05, 0.0, 14.52], [-4.54, 3.68, 15.42], [-6.05, 1.39, 15.9], [-4.54, 2.29, 16.81], [-6.05, 3.2, 17.71], [-4.54, 0.9, 18.2], [-6.05, 0.0, 19.1], [-4.52, 3.67, 19.97], [-6.05, 1.34, 20.54], [-4.5, 2.33, 21.39], [-6.04, 3.28, 22.13], [-4.51, 1.04, 22.84], [-6.1, 0.03, 23.49], [-4.66, 3.88, 24.51], [-3.03, 1.64, 6.59], [-1.51, 2.24, 7.57], [-3.03, 3.31, 8.42], [-1.51, 0.95, 9.03], [-3.03, 0.0, 9.91], [-1.51, 3.66, 10.8], [-3.03, 1.37, 11.32], [-1.51, 2.29, 12.22], [-3.03, 3.2, 13.13], [-1.51, 0.9, 13.61], [-3.03, 0.0, 14.52], [-1.51, 3.68, 15.42], [-3.03, 1.39, 15.9], [-1.51, 2.29, 16.81], [-3.03, 3.2, 17.71], [-1.51, 0.9, 18.2], [-3.03, 0.0, 19.1], [-1.52, 3.66, 20.02], [-3.01, 1.38, 20.53], [-1.52, 2.28, 21.48], [-3.01, 3.26, 22.39], [-1.46, 0.88, 22.93], [-3.01, 0.11, 23.88], [-1.57, 3.56, 24.86], [-0.0, 1.64, 6.59], [-7.57, 2.24, 7.57], [-0.0, 3.31, 8.42], [-7.57, 0.95, 9.03], [-0.0, 0.0, 9.91], [-7.57, 3.66, 10.8], [-9.08, 1.37, 11.32], [-7.57, 2.29, 12.22], [0.0, 3.2, 13.13], [-7.57, 0.9, 13.61], [0.0, 0.0, 14.52], [-7.57, 3.68, 15.42], [0.0, 1.39, 15.9], [-7.57, 2.29, 16.81], [0.0, 3.2, 17.71], [-7.57, 0.9, 18.2], [0.0, 0.0, 19.1], [-7.58, 3.66, 19.98], [-0.02, 1.38, 20.52], [-7.6, 2.3, 21.4], [-0.03, 3.22, 22.33], [-7.66, 0.93, 22.85], [-9.03, 4.45, 23.87], [-7.4, 3.3, 24.3], [-7.89, 2.37, 39.56], [-4.52, 0.08, 39.57], [-3.82, 2.37, 38.82], [-8.58, 0.07, 38.82], [-6.2, 1.22, 38.11], [-6.2, 3.51, 38.11], [-1.66, 1.22, 38.28], [-1.66, 3.51, 38.28], [-8.76, 2.37, 37.28], [-3.64, 0.07, 37.28], [-4.7, 2.36, 36.52], [-7.7, 0.07, 36.52], [-2.31, 2.37, 36.06], [-1.01, 0.08, 36.06], [-5.51, 0.07, 35.47], [-6.89, 2.36, 35.48], [-3.15, 0.08, 34.93], [-0.17, 2.37, 34.92], [-8.25, 0.07, 34.09], [-4.15, 2.37, 34.09], [-1.66, 3.51, 33.38], [-1.66, 1.22, 33.38], [-6.2, 3.51, 33.38], [-6.2, 1.22, 33.38], [-4.15, 0.08, 32.67], [-8.25, 2.36, 32.67], [-0.15, 0.07, 31.8], [-3.17, 2.37, 31.8], [-6.87, 0.07, 31.27], [-5.53, 2.36, 31.27], [-0.99, 2.38, 30.77], [-2.33, 0.06, 30.77], [-7.72, 2.38, 30.2], [-4.69, 0.06, 30.2], [-3.71, 2.37, 29.4], [-8.68, 0.07, 29.35], [-6.21, 1.21, 28.66], [-6.21, 3.52, 28.63], [-1.66, 1.23, 28.69], [-1.66, 3.51, 28.64], [-8.7, 2.36, 27.84], [-3.68, 0.08, 27.88], [-4.62, 2.31, 27.05], [-7.76, 0.13, 26.96], [-2.17, 2.32, 26.56], [-1.13, 0.12, 26.62], [-5.37, 0.03, 26.29], [-6.91, 2.39, 26.17]], "largest_force_eV_per_A": 0.061}, "run_times": ["structure search with the learned potential PET-MAD and D3 (120 atoms): 162 s on 16 vCPUs (Intel Xeon).", "r²SCAN+rVV10 potentials and edges of a bulk crystal in our DFT code (6 atoms): 3 s on 16 vCPUs (AMD EPYC).", "HSE06 band edges of a bulk crystal in our DFT code (6 atoms): 5 s on 16 vCPUs (Intel Xeon).", "r²SCAN+rVV10 relaxation of a slab in our DFT code, 7 runs (48 to 120 atoms): 60 to 796 s each on 16 vCPUs (Intel Xeon).", "r²SCAN+rVV10 single point of a slab in our DFT code, 7 runs (48 to 120 atoms): 60 to 507 s each on 16 vCPUs (AMD EPYC, Intel Xeon)."]}